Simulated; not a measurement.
{"formula": "CoGaGe", "space_group": "P4/nmm", "property": "orbital make-up of the electronic states", "method": {"name": "r²SCAN, with Löwdin's projections of the states", "program": "our DFT code", "known_error": "In our tests on 61 crystals, our DFT code and VASP agreed within 0.05 eV on a centre and 1 point on a share nine times in ten, but another choice of orbitals often changes a share by 10 to 60% of itself, and typically moves a centre by 0.1 eV, or by 0.3 for an early metal's d and 0.7 for a metal's p."}, "notes": ["Our DFT code projects the states on free atoms' orbitals, made orthogonal by Löwdin's method, and our own script averages over energy, so counts and shares are approximate.", "A shell's centre is the mean energy of the middle 80% of its filled states, over all its element's atoms, and its marks are the means around their 10% and 90% points. Its count includes its share of the bonds, so a formally empty shell has one too.", "Energies are from the Fermi level, and states are counted down to −12 eV, or −17 for Ga 4s, Ga 4p, Ge 4s and Ge 4p. A shell may have gaps between its marks, so its centre is a mean and needn't be a level. Weight in a distant band can pull a mark far out, and the centre too.", "Densities of states are of both spins, and are converged to about 5%, except beside narrow peaks and in dips. Those at the Fermi level are averaged over about 0.1 eV, so beside a steep edge they take in its tail.", "The rest of the states lies in shells that aren't named, such as most elements' outer s, or in no orbital, as between the atoms. Most metals' empty p shells aren't projected on, so their neighbours' counts and shares take in part of that weight.", "The remaining notes are on the crystal's structure and ground state.", "r²SCAN can give a metal moments that are too large, or that the real one lacks, and can choose the wrong order."], "caution": "The crystal's structure or ground state is in some doubt; see the notes after the results.", "structure": {"origin_choice": 2, "cell": {"a": 3.959, "c": 5.433}, "sites": [["Co", "2a", 0.75, 0.25, 0], ["Ga", "2c", 0.25, 0.25, 0.279], ["Ge", "2c", 0.25, 0.25, 0.7369]], "relaxed_in": "r²SCAN", "starting_structure": "a guess, made by putting other elements into another crystal's structure, and relaxing or resizing it with learned potentials"}, "values": {"filled_shells": {"Co 3d": {"electrons_per_atom": 8.0, "centre_eV": -1.97, "lower_mark_eV": -4.1, "upper_mark_eV": -0.7}, "Ga 4s": {"electrons_per_atom": 1.1, "centre_eV": -6.98, "lower_mark_eV": -11.1, "upper_mark_eV": -2.6}, "Ga 4p": {"electrons_per_atom": 2.1, "centre_eV": -4.63, "lower_mark_eV": -10.6, "upper_mark_eV": -1.0}, "Ge 4s": {"electrons_per_atom": 1.3, "centre_eV": -9.21, "lower_mark_eV": -11.8, "upper_mark_eV": -4.3}, "Ge 4p": {"electrons_per_atom": 2.8, "centre_eV": -4.14, "lower_mark_eV": -8.2, "upper_mark_eV": -1.3}}, "states_at_the_fermi_level_per_eV_per_atom": 0.3, "mean_states_per_eV_per_atom_in_ranges_from_the_fermi_level": {"−1.5 to 0 eV": 0.83, "−0.3 to 0 eV": 0.35, "0 to 0.3 eV": 0.28, "0 to 1.5 eV": 0.35}, "shares_at_the_fermi_level_percent": {"Co 3d": 51, "Ge 4p": 22, "Ga 4p": 18, "Ge 4s": 3, "Ga 4s": 2, "the rest": 4}, "states_at_the_fermi_level_per_eV_per_atom_of_its_element": {"Co 3d": 0.46, "Ga 4s": 0.022, "Ga 4p": 0.16, "Ge 4s": 0.026, "Ge 4p": 0.2}}, "ground_state": {"method": "r²SCAN", "program": "our DFT code", "energy_above_hull_meV_per_atom": 0, "magnetic_order": "antiferromagnetic", "kind_of_order_is_decided_in_this_method": false}, "notes_on_the_results": {"notes": ["Within 1.5 eV of the Fermi level the density of states, per eV and atom and averaged over about 0.1 eV, is highest (1.41) at the lower end of that range. Within 1.5 eV of the Fermi level it is lowest (0.20) at +0.80 eV.", "The remaining notes are on the crystal's structure and ground state.", "Learned potentials relaxed some other structures of this formula and put them higher, and DFT didn't calculate them, so one may still be lower.", "The magnetic order is undecided, since the lowest states are too close to rank with confidence."]}, "run_times": {"this_property": ["Our DFT code, r²SCAN single point with density of states (12 atoms, 324 k-points, 1,734-point k-mesh for the density of states, spin-polarised): 21 s on 16 vCPUs (AMD EPYC)."]}}